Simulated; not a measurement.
{"material": "I4₁/amd YSi₂(101) on P-3m1 Li₂CeP₂(10-11)", "family": "metals on semiconductors and insulators", "design": {"substrate": "Li2CeP2", "film": "YSi2", "fit": 1}, "method": "One abrupt interface between two stoichiometric slabs in vacuum, at 0 K, with the film strained to the substrate. Indices are on the axes of each space group's standard setting. Each crystal was relaxed beforehand in r²SCAN+rVV10 in VASP. The learned potential PET-MAD ranked its faces and endings, and with D3 chose the arrangement, and but for magnetic metals and some other magnets set the film's thinning and inner displacements and each slab's far face, which DFT holds as they are. r²SCAN+rVV10 in our DFT code (PAW, 480 eV, dipole correction) relaxed up to 6 Å on each side of the interface, and the same atoms of each slab alone, for up to three pairs of endings. The values are those of the pair with the highest work of separation less the cost of its two cuts, which is the potential's less what the bare slabs gain in DFT. Band edges are those of the unstrained bulk crystals in HSE06, plus any spin–orbit shift from r²SCAN in VASP, lined up by the atoms' potentials in each slab's middle, and followed to the interface along any field there.", "check_against_measurements": {"summary": "The barriers were compared with published measurements on 249 pairs, whatever face was measured and with a pair's two barriers related by its measured gap, and were 0.45 eV off for electrons and 0.53 for holes (root mean square), with the largest misses on wide gaps. Their differences between two substrates under one metal beat predicting none, though for electrons only narrowly without the gaps of over 5 eV, but those between two metals on one substrate didn't: they were 0.44 eV off against 0.38, though 70% of those measured at 0.2 eV or more had the right sign. The works were compared with those of 62 pairs, mostly from liquid drops on ceramics or glass and then raised by 28% (the median by which the solid metals' calculated surface energies exceed their liquids' measured surface tensions), and were 0.76 J/m² too high on average, most of all on nitrides, SiC and diamond, and their differences were worse than predicting none (1.04 against 0.54 J/m²). The dipole is unchecked. Where two metals' barriers were calculated to differ by 0.65 eV or more, the measured difference was typically a third of that, so a ranking of metals is the calculation's, and may not hold in real contacts. The 25 electron barriers that were calculated at 0.6 eV or less, with 1.5 eV or more for holes, were 0.5 eV too low on average. About a fifth of the library was added after this comparison: most of its magnets, ordered alloys and semimetals, every crystal of over 24 atoms, and those with Pr, Nd or a noble gas. Eleven electron barriers with those metals, seven of them Cr's, were then 0.77 eV off, or 0.43 without Cr on BN, which was 2.2 eV too low. Three more were stopped unfinished.", "properties": {"electron barrier": {"bar": "missed, with an error in a change of substrate of 0.63 eV, against a bar of 0.40 and 1.31 for predicting no change", "least_change_taken_as_resolved": "0.65 eV"}, "hole barrier": {"bar": "missed, with an error in a change of substrate of 0.80 eV, against a bar of 0.40 and 1.71 for predicting no change", "least_change_taken_as_resolved": "0.8 eV"}}, "failed": {"a barrier's change between two metals on one substrate": "an error of 0.44 eV, against a bar of 0.40 and 0.38 for predicting no change", "work of separation": "an error in a change of 1.04 J/m², against a bar of 0.45 and 0.54 for predicting no change"}}, "known_limit": "Against measurements of liquid metals on crystals with a gap, this method's works of separation did worse than predicting no change. They are those of ideal, clean faces, and can be many times the measured ones, above all on diamond, SiC and nitrides.", "warnings": ["Nothing tests how far the two crystals would react in time, or whether this interface could be grown. Other faces, endings or oxygen contents can give very different values."], "caution": "Some of these results are doubtful; see the notes after them.", "substrate": {"formula": "Li2CeP2", "space_group": "P-3m1", "lattice_lengths_A": [4.139, 4.139, 6.629], "face": "(10-11)", "cells_in_the_ending": 1, "outer_planes_before_relaxing": "Li, P at 0.6 Å, Ce at 0.9 Å, P at 1.2 Å", "on_the_relaxed_bare_face": "each element's outermost atom lies at a depth of 0.0 Å for Li, 0.5 Å for P and 0.8 Å for Ce", "hse06_gap_eV": 1.44, "r2scan_rvv10_gap_without_spin_orbit_coupling_eV": 0.93, "spin_orbit_coupling_included": true, "bare_ionisation_energy_eV": 4.61, "bare_electron_affinity_eV": 3.18}, "film": {"formula": "YSi2", "space_group": "I4_1/amd", "lattice_lengths_A": [3.953, 3.953, 14.593], "face": "(101)", "cells_in_the_ending": 1, "outer_planes_before_relaxing": "Si, Y at 0.6 Å, Y at 1.6 Å, Si at 2.2 Å", "on_the_relaxed_bare_face": "each element's outermost atom lies at a depth of 0.0 Å for Si and 0.7 Å for Y", "note": "The lattice lengths are the unstrained crystal's, and the bare levels the strained film's.", "bare_work_function_eV": 3.55}, "fit": "1 cell of YSi₂(101) on 1 of Li₂CeP₂(10-11), with [010] along [1-210], in 31.2 Å² and 59 atoms; the film is strained by +4.7% and −0.3% in the plane and −2.2% along its normal", "values": {"electron_barrier_eV": 0.38, "hole_barrier_eV": 1.06, "work_of_separation_J_per_m2": 1.3, "shortest_distance_across_A": 2.26, "interface_dipole_eV": -0.0}, "standard_errors": {"work_of_separation_J_per_m2": 0.02, "electron_barrier_eV": 0.21, "hole_barrier_eV": 0.21, "interface_dipole_eV": 0.58, "shortest_distance_across_A": 0.21}, "definitions": {"electron_barrier_eV": "The substrate's conduction edge less the Fermi level.", "hole_barrier_eV": "The Fermi level less the substrate's valence edge.", "work_of_separation_J_per_m2": "The energy to part the interface into two relaxed slabs, with the film still strained.", "shortest_distance_across_A": "The shortest distance between an atom of the substrate and one of the film.", "interface_dipole_eV": "How far joining raises the film's levels against the substrate's, from where a common vacuum level puts them.", "standard_errors": "Rough allowances for tied endings, a field in a slab, charge in r²SCAN's bands or a semimetal's gap on the k-mesh. They aren't statistical, and leave out the method's own error."}, "search": ["the learned potential PET-MAD, with D3's dispersion, relaxed 48 placings of 3 pairs of endings, and has a work of separation of 1.58 J/m² for this one", "Li₂CeP₂ ends, before relaxing and in one cell of its face, in Li, P at 0.6 Å, Ce at 0.9 Å, P at 1.2 Å", "YSi₂ ends, before relaxing and in one cell of its face, in Si, Y at 0.6 Å, Y at 1.6 Å, Si at 2.2 Å"], "other_endings": ["in the same DFT with YSi₂ ending in Y, Si at 0.6 Å, Si at 1.3 Å, Si at 1.6 Å, which ranks 0.02 J/m² behind: electron barrier 0.49 eV, hole barrier 0.94 eV, dipole −0.68 eV and work of separation 1.32 J/m², with a bare work function of 2.99 eV for YSi₂ and Y–P nearest across (its joined cell's furthest atom, of Y, moved 0.28 Å)", "in the same DFT with YSi₂ ending in Si, Si at 0.3 Å, Si at 1.0 Å, Y at 1.6 Å, which ranks 0.03 J/m² behind: electron barrier 0.45 eV, hole barrier 0.99 eV, dipole +1.09 eV and work of separation 1.26 J/m², with a bare work function of 4.72 eV for YSi₂ and Si–P nearest across (its joined cell's furthest atom, of Li, moved 0.69 Å)", "another pair of endings ties with the first, in this ranking or in the potential's alone, so its values could have come first"], "bonding": "shortest distance across 2.26 Å (Si–P, the film's atom first); contacts within 1.17 times their covalent radii and 0.7 Å of both atoms' shortest: Si–P 3.2 per nm² at 2.26 Å, Y–P 3.2 per nm² at 2.81 Å, Y–Li 3.2 per nm² at 3.13 Å, Y–Ce 3.2 per nm² at 3.53 Å", "structure": {"cell_A": [[4.139, 0.0, 0.0], [-2.07, 7.537, 0.0], [0.0, 0.0, 50.4]], "symbols": "Li P Ce P Li Li P Ce P Li Li P Ce P Li Li P Ce P Li Li P Ce P Li Li P Ce P Li Li P Ce P Li Si Si Si Y Y Si Si Si Si Y Y Si Si Si Si Y Y Si Si Si Si Y Y Si", "substrate_atoms": 35, "positions_from_the_learned_potential_A": [[-0.0, 1.53, 7.41], [2.07, 2.95, 7.86], [0.0, 4.77, 8.23], [2.07, 6.7, 8.47], [2.07, 0.63, 9.06], [2.07, 3.19, 10.41], [0.0, 4.61, 11.01], [2.07, 6.55, 11.3], [2.07, 0.93, 11.62], [0.0, 2.36, 12.2], [-0.0, 4.9, 13.54], [2.07, 6.33, 14.13], [2.07, 0.72, 14.45], [-0.0, 2.64, 14.77], [2.07, 4.07, 15.36], [2.07, 6.61, 16.7], [2.07, 0.5, 17.28], [-0.0, 2.42, 17.6], [2.07, 4.34, 17.92], [0.0, 5.77, 18.51], [2.07, 0.78, 19.85], [0.0, 2.21, 20.44], [2.07, 4.13, 20.76], [-0.0, 6.05, 21.08], [2.07, 7.48, 21.66], [0.0, 2.5, 22.93], [2.07, 3.87, 23.68], [0.0, 5.85, 23.84], [-0.0, 0.24, 24.2], [2.07, 1.55, 24.65], [2.07, 4.33, 26.03], [0.01, 5.36, 26.85], [0.01, 0.04, 26.97], [2.07, 2.03, 27.12], [0.0, 2.97, 25.95], [2.08, 5.07, 42.99], [0.01, 6.22, 42.62], [2.08, 1.04, 42.16], [0.01, 3.24, 41.51], [2.08, 6.87, 40.47], [2.08, 1.55, 39.87], [2.08, 3.86, 39.27], [0.01, 5.0, 38.98], [0.01, 7.3, 38.32], [0.01, 2.15, 37.7], [2.08, 5.66, 36.77], [2.08, 0.53, 36.13], [2.08, 2.83, 35.51], [0.01, 3.95, 35.23], [0.01, 6.26, 34.61], [0.01, 1.22, 33.94], [2.08, 4.64, 33.03], [0.01, 7.15, 32.47], [2.07, 1.93, 31.68], [0.01, 3.02, 31.23], [0.01, 5.34, 30.92], [0.01, 0.06, 30.5], [2.08, 3.99, 29.12], [0.01, 6.43, 28.83]], "relaxed_positions_A": [[-0.0, 1.53, 7.41], [2.07, 2.95, 7.86], [0.0, 4.77, 8.23], [2.07, 6.7, 8.47], [2.07, 0.63, 9.06], [2.07, 3.19, 10.41], [0.0, 4.61, 11.01], [2.07, 6.55, 11.3], [2.07, 0.93, 11.62], [0.0, 2.36, 12.2], [0.0, 4.9, 13.54], [2.07, 6.33, 14.13], [2.07, 0.72, 14.45], [0.0, 2.64, 14.77], [2.07, 4.07, 15.36], [2.07, 6.61, 16.7], [2.07, 0.5, 17.28], [0.0, 2.42, 17.6], [2.07, 4.34, 17.92], [0.0, 5.77, 18.51], [2.07, 0.78, 19.85], [0.0, 2.21, 20.44], [2.07, 4.13, 20.76], [0.0, 6.05, 21.08], [2.07, 7.48, 21.66], [0.0, 2.49, 22.95], [2.07, 3.87, 23.68], [-0.0, 5.83, 23.87], [-0.0, 0.23, 24.23], [2.07, 1.56, 24.68], [2.07, 4.31, 26.06], [-0.0, 5.35, 26.9], [-0.0, 0.03, 27.0], [2.07, 2.01, 27.16], [-0.0, 2.93, 25.99], [2.1, 5.08, 43.02], [0.03, 6.24, 42.65], [2.1, 1.05, 42.18], [0.03, 3.26, 41.54], [2.1, 6.88, 40.5], [2.1, 1.56, 39.9], [2.1, 3.88, 39.3], [0.03, 5.01, 39.01], [0.03, 7.32, 38.35], [0.03, 2.16, 37.73], [2.1, 5.67, 36.8], [2.1, 0.54, 36.16], [2.1, 2.84, 35.54], [0.03, 3.97, 35.26], [0.03, 6.27, 34.64], [0.0, 1.29, 33.92], [2.1, 4.64, 33.04], [0.01, 7.17, 32.49], [2.07, 1.98, 31.68], [0.0, 3.01, 31.24], [0.02, 5.35, 30.95], [0.01, 0.07, 30.53], [2.08, 3.99, 29.17], [-0.0, 6.45, 28.87]], "largest_force_eV_per_A": 0.017}, "notes_on_the_results": {"warnings": ["The Fermi level has reached r²SCAN's own conduction band, whose carriers hold it back, so the barriers are less sure. The edges are read just behind the relaxed atoms.", "The joined cell has rearranged, moving an atom of Li in Li₂CeP₂ by 2.0 Å, and another search could end elsewhere."]}, "run_times": ["structure search with the learned potential PET-MAD and D3 (59 atoms): 226 s on 16 vCPUs (AMD EPYC).", "r²SCAN+rVV10 potentials and edges of a bulk crystal in our DFT code (5 atoms): 5 s on 16 vCPUs (AMD EPYC).", "HSE06 band edges of a bulk crystal in our DFT code (5 atoms): 21 s on 16 vCPUs (Intel Xeon).", "r²SCAN+rVV10 relaxation of a slab in our DFT code, 4 runs (35 to 59 atoms): 182 to 1,951 s each on 16 vCPUs (Intel Xeon).", "r²SCAN+rVV10 single point of a slab in our DFT code, 4 runs (35 to 59 atoms): 212 to 956 s each on 16 vCPUs (Intel Xeon).", "r²SCAN+rVV10 relaxation of a slab in our DFT code, 3 runs (24 atoms): 36 to 58 s each on 16 vCPUs (Intel Xeon).", "r²SCAN+rVV10 single point of a slab in our DFT code, 3 runs (24 atoms): 22 to 23 s each on 16 vCPUs (Intel Xeon)."]}